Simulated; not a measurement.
{"reaction": "AlH(CH3)2 + Si(CH3)3(N(CH3)2) → AlH(N(CH3)2)(CH3) + Si(CH3)4", "what": "Exchange of ligands in the gas: CH3 on Al changes places with N(CH3)2 on the Si of Si(CH3)3(N(CH3)2).", "about": "One reaction of two uncharged molecules in the gas. The first is a precursor for atomic layer or chemical vapour deposition, a fragment of one or the product of its earlier exchanges, and the other a co-reactant, etchant, by-product or radical that it may meet. Such reactions run where doses overlap, and are only analogues of those on a surface. The reaction was listed by rule, so the same pair may react faster in another way, and its molecules may never have been made. Each is taken as a monomer, though some, such as BH3 and many of Al's, dimerise. Formulas show which atoms are joined, and no multiple bonds.", "method": {"program": "PySCF 2.15.1, in Gaussian basis sets with density fitting. Elements beyond Kr have scalar-relativistic core potentials, and lighter ones no relativity.", "search": "The learned potential OrbMol-v2 searched each molecule's shapes, conformers and spins. It sought the path from random guesses with the bonds half made, and by drawing the free molecules together, and followed each saddle down on both sides. Isomers of one complex are taken to interconvert freely.", "structures": "The lowest few forms of each molecule and the lowest path's saddles were relaxed in ωB97X-D3(BJ), in def2-TZVP with def2-SVP on C and H. So were that path's intermediates, and the reactants' complex and the deepest one where the potential binds them by over 34 kJ/mol, in one whole spin. That functional also gave the harmonic vibrations (by finite differences), the dipoles, the Mayer bond orders and the Hirshfeld charges, whose free atoms are spherical, spin-restricted Hartree–Fock ones.", "energies": "Single points on those structures in def2-TZVPD, with no counterpoise correction. ωB97M-V is the main method, and each molecule has the spin that is lowest in it. Open shells are unrestricted, and so is a singlet saddle, pair's complex or molecule with a partly filled d shell, where ωB97X-D3(BJ) finds that lower. Those states were tested for stability only in that functional, from which the others start. The d⁰ molecules of Cr, Ru and Os were tested too, unless a doubt says otherwise, but are taken as open shells only where all four functionals prefer that by 8 kJ/mol or more, since exact exchange favours it. Other singlet molecules are restricted and untested. r²SCAN has no exact exchange, and usually puts barriers too low. Spin–orbit coupling is left out, but for the levels of free O, OH and halogen atoms, which are from separate first-order PBE0 runs in our DFT code.", "CCSD(T)": "On restricted Hartree–Fock orbitals with a frozen core, in def2-TZVPP, plus MP2's change on going to def2-QZVPP. It isn't extrapolated to a complete basis. Transition metals' outer s and p shells, and the d shells of Ga to Br and In to I, are correlated in these valence bases with no counterpoise correction, which overbinds their saddles and complexes (by up to 26 kJ/mol, or 39%, in a few tests in MP2).", "thermal_terms": "Ideal gases at 1 bar, of rigid rotors with unscaled harmonic vibrations, each in one conformer. The entropy of modes under about 100 cm⁻¹ is damped by Grimme's formula. All the methods share these terms.", "rates": "Transition-state theory from the free reactants over each saddle, with Eckart's tunnelling. That is in series with their meeting, as hard spheres 5 Å across, and with the products' parting, by detailed balance with such a meeting (or for a single product, with its falling apart at kT/h). They're forward rates, in the limit of high pressure, with any complex in a steady state. An error of 10 kJ/mol changes one eightfold at 300 °C. The shared entropies' error can be tenfold too, and isn't in the spread."}, "known_errors": ["Against measurements on small molecules, ωB97M-V missed three of our five marks. Its reaction enthalpies are off by 7 kJ/mol on average (8%) in 27 cases with no transition metal, which passed, and by 20 (24%) in 14 with one, which missed. Its 16 rates of abstraction are off threefold on average, which passed. Its 12 other rates are off twentyfold, and their changes between like cases by 106%, which missed. The worst are its only two of transition metals: Ti(NMe2)4 with NH3 is ten million times too slow, for no known reason, and Fe(CO)4 with H2, which changes spin, 20,000 times too fast. Its 20 activation energies are off by 7 kJ/mol (42%), which missed. In that order CCSD(T), which lacks that Ti case, is off by 6%, 16%, elevenfold, eightfold and 21%. Four more cases have no calculated rate. Nearly all the rates are of silanes and germanes, and none is of Mo, W, Ru, Rh or Ir, nor of an exchange between centres, a silylation, an addition to an oxo or a transfer of O.", "In 47 random cases with a rate, most of them small, a separate search from other random starts gave one over ten times higher in 1 (2%), by 300,000 times, and over ten times lower in 2.", "DFT refines only the potential's lowest saddle for a stage, unless that fails. "], "molecules": {"AlH(CH3)2": {"spin": "singlet", "reacting_bonds": ["Al–C 1.95 Å, order 1.06"], "charges_e": ["Al +0.55"], "dipole_D": 0.75, "symmetry_number": 2}, "Si(CH3)3(N(CH3)2)": {"spin": "singlet", "reacting_bonds": ["Si–N 1.74 Å, order 1.07"], "charges_e": ["Si +0.41"], "dipole_D": 0.31, "symmetry_number": 1}, "AlH(N(CH3)2)(CH3)": {"spin": "singlet", "reacting_bonds": ["Al–N 1.78 Å, order 1.17"], "charges_e": ["Al +0.53"], "dipole_D": 0.88, "symmetry_number": 1}, "Si(CH3)4": {"spin": "singlet", "reacting_bonds": ["Si–C 1.88 Å, order 1.12"], "charges_e": ["Si +0.39"], "dipole_D": 0.0, "symmetry_number": 12}}, "reaction_enthalpy_at_298_K_kJ_mol": {"ωB97M-V": -42.1, "PW6B95-D3(BJ)": -44.7, "PBE0-D3(BJ)": -44.2, "r²SCAN-D4": -46.9, "CCSD(T)": -45.0, "range": "4.8 kJ/mol, 11% of their mean size", "signs": "agree"}, "of_which_zero_point_kJ_mol": 4.9, "reaction_entropy_at_298_K_J_mol_K": -31.1, "ωB97M-V_reaction_free_energy_at_1_bar_kJ_mol": {"100 °C": -31.2, "200 °C": -29.1, "300 °C": -27.1, "400 °C": -25.2}, "paths": [{"whole_spin": "singlet", "tries": 128, "path": "The lowest found. A lower one may exist.", "stages": [{"saddle_between": "the reactants' complex and the products' complex, by descents on the potential, whose saddle is like this one", "imaginary_mode_cm-1": "225i", "enthalpy_over_the_free_reactants_at_298_K_kJ_mol": {"ωB97M-V": 54.4, "PW6B95-D3(BJ)": 47.9, "PBE0-D3(BJ)": 51.0, "r²SCAN-D4": 50.3, "range": "6.5 kJ/mol, 13% of their mean size", "signs": "agree"}, "of_which_zero_point_kJ_mol": 16.6, "entropy_at_298_K_J_mol_K": -236.7, "parting": ["Al–C 2.11 Å, order 0.60", "Si–N 2.06 Å, order 0.58"], "forming": ["Al–N 1.91 Å, order 0.65", "Si–C 2.26 Å, order 0.53"], "other_bonds_between_the_two": ["Al–Si 2.79 Å, order 0.12"], "charge_on_the_first_reactants_atoms_e": -0.05, "structure_Å": "Al 0.00 0.00 0.00; C 1.76 0.45 0.74; H 2.01 -0.20 1.59; H 1.87 1.49 1.08; H 2.56 0.28 -0.02; C -1.56 0.78 1.19; H -2.10 0.02 1.77; H -0.63 1.01 1.75; H -2.10 1.73 1.30; H -0.29 -1.53 -0.32; C -0.16 2.55 -1.05; H -0.52 2.83 -0.05; H -0.56 3.27 -1.77; H 0.94 2.63 -1.05; N -0.58 1.17 -1.38; C -0.15 0.88 -2.75; H 0.91 1.14 -2.89; H -0.27 -0.19 -2.97; H -0.74 1.45 -3.49; Si -2.53 0.81 -0.86; C -4.07 0.34 0.20; H -4.93 0.33 -0.49; H -3.99 -0.67 0.63; H -4.30 1.04 1.01; C -3.13 2.48 -1.48; H -2.62 2.81 -2.40; H -4.20 2.40 -1.70; H -3.01 3.28 -0.73; C -2.68 -0.58 -2.13; H -1.96 -1.39 -1.96; H -3.69 -1.02 -2.06; H -2.55 -0.21 -3.16"}], "lowest_complexes_found": [{"what": "the reactants' complex", "enthalpy_over_the_free_reactants_at_298_K_kJ_mol": {"ωB97M-V": -110.8, "PW6B95-D3(BJ)": -109.7, "PBE0-D3(BJ)": -107.4, "r²SCAN-D4": -109.0, "range": "3.4 kJ/mol, 3% of their mean size", "signs": "agree"}, "entropy_at_298_K_J_mol_K": -212.4, "parting": ["Al–C 1.98 Å, order 1.06", "Si–N 1.82 Å, order 0.84"], "forming": ["Al–N 2.07 Å, order 0.45", "Si–C 4.09 Å, order 0.00"], "charge_on_the_first_reactants_atoms_e": -0.32}]}], "rates": {"°C": [100, 200, 300, 400], "log10_rate_constant_cm3_per_molecule_and_s": {"ωB97M-V": [-26.3, -24.4, -23.1, -22.2], "PW6B95-D3(BJ)": [-25.4, -23.7, -22.5, -21.7], "PBE0-D3(BJ)": [-25.8, -24.0, -22.8, -21.9], "r²SCAN-D4": [-25.7, -23.9, -22.7, -21.8], "range": [0.9, 0.7, 0.6, 0.5]}, "ωB97M-V_log10_chance_per_collision": [-16.8, -15.0, -13.7, -12.8], "ωB97M-V_limited_at_300_°C_by": "a saddle", "ωB97M-V_tunnelling_factor_at_the_highest_saddle": [1.0, 1.0, 1.0, 1.0]}, "run_times": ["search over shapes, conformers and spins, with the learned potential OrbMol-v2, 4 runs (10 to 22 atoms): 15 to 74 s each on 4 vCPUs (AMD EPYC).", "ωB97X-D3(BJ) relaxations and vibrations, and single points in four functionals, in PySCF (10 atoms): 106 s on 4 vCPUs (AMD EPYC).", "ωB97X-D3(BJ) relaxations and vibrations, and single points in four functionals, in PySCF, 3 runs (15 to 22 atoms): 282 to 660 s each on 8 vCPUs (AMD EPYC, Intel Xeon).", "search for a reaction's path, with the learned potential OrbMol-v2, 2 runs (32 atoms): 1,258 to 1,631 s each on 16 vCPUs (AMD EPYC).", "ωB97X-D3(BJ) saddle search and vibrations, and single points in four functionals, in PySCF (32 atoms): 2,385 s on 16 vCPUs (AMD EPYC).", "ωB97X-D3(BJ) relaxation of a complex, its vibrations, and single points in four functionals, in PySCF (32 atoms): 2,970 s on 16 vCPUs (AMD EPYC).", "CCSD(T) in a triple-zeta basis, and MP2 in that and a quadruple-zeta one, in PySCF (10 atoms): 158 s on 4 vCPUs (AMD EPYC).", "CCSD(T) in a triple-zeta basis, and MP2 in that and a quadruple-zeta one, in PySCF (22 atoms): 2,165 s on 32 vCPUs (AMD EPYC).", "CCSD(T) in a triple-zeta basis, and MP2 in that and a quadruple-zeta one, in PySCF, 2 runs (15 to 17 atoms): 472 to 1,135 s each on 16 vCPUs (AMD EPYC)."]}